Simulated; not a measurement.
{"series": "Ti clusters on bare ZrN(100)", "what_changes": "the number of atoms", "about": "These values are gathered from the members' own records, and the series may have further members that aren't given here. A pair of members is compared in the methods that have both. The methods disagree on it if two put it in opposite orders, each by more than any stated margin, and it's otherwise too close to tell if one is within that margin. Signs are counted likewise. A percentage is null where the mean size is within the margin. Agreement between methods doesn't show that they're right.", "quantities": [{"quantity": "binding of the last atom, against a lone adatom, in eV", "methods_and_checks": ["Slab DFT in our DFT code, on the lowest flat and heaped clusters that a search with learned potentials and DFT found. Each semilocal method relaxed those, and any hybrid's or VASP's values are single points. A positive binding is a gain. One that breaks or much stretches a bond of the slab counts as reacted, and is used only where no other was found, or where most clusters react. A cluster is heaped if an atom sits on top of others, or stands over 1.2 Å above one and clearly further from the slab, so an upright one counts. Any other is called flat, and can be tilted, puckered or even three-dimensional. Either may be a saddle. This method missed our own marks against measurements. In r²SCAN+rVV10, dimers' binding on metals had a median error of 47% (0.09 eV; always guessing the measured median gives 34%), too strong in 6 of 14, with the right sign in 10 of 11 changes over 0.1 eV. Lone atoms' binding, nearly all on metals, had a median error of 26% (0.53 eV; always guessing the measured median gives 15%), too strong in 21 of 26, with the right sign in 48 of 62 changes over 0.1 eV. Whether the flat cluster of six is the lower gave the observed wetting in 50 of 59 pairs, and wrongly said 'wets' in 9 and 'does not wet' in 0, while guessing that metals alone are wetted gets 50. No nitride, silica or passivated face was among these. The search can miss a form's lowest cluster, and the slab, its mesh or a sheet's cell can be too small. A search of twice the effort from another seed, on 25 random pairs whose surface mostly stays intact, ended over 0.1 eV lower for 8 of 129 structures and as much higher for 1 (by at most 1.2 eV, or 11% of that one's binding against free atoms). It found 6 forms that the first hadn't, and missed 3. With a denser mesh (and a metal one layer thicker) or a wider sheet, the binding per atom of 12 clusters of four against free atoms moved by at most 0.09 eV (2%). Heaped less flat moved by at most 0.11 eV (10% of its mean size), but for one case whose new search missed the lowest heap, by 2.0 eV."], "members": [{"member": "2 atoms", "r²SCAN+rVV10": 1.01, "RPBE": 1.13, "PBEsol": 1.26}, {"member": "3 atoms", "r²SCAN+rVV10": 1.0, "RPBE": 0.97, "PBEsol": 1.07}, {"member": "4 atoms", "note": "Its own record lists doubts.", "r²SCAN+rVV10": 1.91, "RPBE": 1.82, "PBEsol": 2.29}, {"member": "5 atoms", "note": "Its own record lists doubts.", "r²SCAN+rVV10": 0.87, "RPBE": 1.18, "PBEsol": 1.01}, {"member": "6 atoms", "note": "Its own record lists doubts.", "r²SCAN+rVV10": 1.63, "RPBE": 1.5, "PBEsol": 1.64}], "agreement": {"margin": 0.05, "all methods": {"on_each_member's_sign": {"agree": 5, "disagree": 0}, "on_each_pair's_order": {"agree": 7, "disagree": 1, "too_close_to_tell": 2}}, "RPBE against r²SCAN+rVV10": {"on_each_member's_sign": {"agree": 5, "disagree": 0}, "on_each_pair's_order": {"agree": 7, "disagree": 1, "too_close_to_tell": 2}, "mean_difference": 0.036, "mean_absolute_difference_as_percent_of_the_mean_size": 10.6, "mean_absolute_difference_in_changes_between_members_as_percent_of_their_mean_size": 40.2}, "PBEsol against r²SCAN+rVV10": {"on_each_member's_sign": {"agree": 5, "disagree": 0}, "on_each_pair's_order": {"agree": 9, "disagree": 0, "too_close_to_tell": 1}, "mean_difference": 0.17, "mean_absolute_difference_as_percent_of_the_mean_size": 13.2, "mean_absolute_difference_in_changes_between_members_as_percent_of_their_mean_size": 33.9}}}, {"quantity": "energy per atom over the bulk metal, in eV", "methods_and_checks": ["Slab DFT in our DFT code, on the lowest flat and heaped clusters that a search with learned potentials and DFT found. Each semilocal method relaxed those, and any hybrid's or VASP's values are single points. A positive binding is a gain. One that breaks or much stretches a bond of the slab counts as reacted, and is used only where no other was found, or where most clusters react. A cluster is heaped if an atom sits on top of others, or stands over 1.2 Å above one and clearly further from the slab, so an upright one counts. Any other is called flat, and can be tilted, puckered or even three-dimensional. Either may be a saddle. This method missed our own marks against measurements. In r²SCAN+rVV10, dimers' binding on metals had a median error of 47% (0.09 eV; always guessing the measured median gives 34%), too strong in 6 of 14, with the right sign in 10 of 11 changes over 0.1 eV. Lone atoms' binding, nearly all on metals, had a median error of 26% (0.53 eV; always guessing the measured median gives 15%), too strong in 21 of 26, with the right sign in 48 of 62 changes over 0.1 eV. Whether the flat cluster of six is the lower gave the observed wetting in 50 of 59 pairs, and wrongly said 'wets' in 9 and 'does not wet' in 0, while guessing that metals alone are wetted gets 50. No nitride, silica or passivated face was among these. The search can miss a form's lowest cluster, and the slab, its mesh or a sheet's cell can be too small. A search of twice the effort from another seed, on 25 random pairs whose surface mostly stays intact, ended over 0.1 eV lower for 8 of 129 structures and as much higher for 1 (by at most 1.2 eV, or 11% of that one's binding against free atoms). It found 6 forms that the first hadn't, and missed 3. With a denser mesh (and a metal one layer thicker) or a wider sheet, the binding per atom of 12 clusters of four against free atoms moved by at most 0.09 eV (2%). Heaped less flat moved by at most 0.11 eV (10% of its mean size), but for one case whose new search missed the lowest heap, by 2.0 eV."], "members": [{"member": "2 atoms", "r²SCAN+rVV10": 1.21, "RPBE": 1.38, "PBEsol": 1.34}, {"member": "3 atoms", "r²SCAN+rVV10": 1.05, "RPBE": 1.25, "PBEsol": 1.19}, {"member": "4 atoms", "note": "Its own record lists doubts.", "r²SCAN+rVV10": 0.74, "RPBE": 0.97, "PBEsol": 0.81}, {"member": "5 atoms", "note": "Its own record lists doubts.", "r²SCAN+rVV10": 0.76, "RPBE": 0.93, "PBEsol": 0.84}, {"member": "6 atoms", "note": "Its own record lists doubts.", "r²SCAN+rVV10": 0.65, "RPBE": 0.85, "PBEsol": 0.76}], "agreement": {"margin": 0.04, "all methods": {"on_each_member's_sign": {"agree": 5, "disagree": 0}, "on_each_pair's_order": {"agree": 9, "disagree": 0, "too_close_to_tell": 1}}, "RPBE against r²SCAN+rVV10": {"on_each_member's_sign": {"agree": 5, "disagree": 0}, "on_each_pair's_order": {"agree": 9, "disagree": 0, "too_close_to_tell": 1}, "mean_difference": 0.194, "mean_absolute_difference_as_percent_of_the_mean_size": 22.0, "mean_absolute_difference_in_changes_between_members_as_percent_of_their_mean_size": 10.5}, "PBEsol against r²SCAN+rVV10": {"on_each_member's_sign": {"agree": 5, "disagree": 0}, "on_each_pair's_order": {"agree": 9, "disagree": 0, "too_close_to_tell": 1}, "mean_difference": 0.106, "mean_absolute_difference_as_percent_of_the_mean_size": 12.0, "mean_absolute_difference_in_changes_between_members_as_percent_of_their_mean_size": 13.3}}}, {"quantity": "heaped less flat, for the whole cluster (positive if flat is lower), in eV", "methods_and_checks": ["Slab DFT in our DFT code, on the lowest flat and heaped clusters that a search with learned potentials and DFT found. Each semilocal method relaxed those, and any hybrid's or VASP's values are single points. A positive binding is a gain. One that breaks or much stretches a bond of the slab counts as reacted, and is used only where no other was found, or where most clusters react. A cluster is heaped if an atom sits on top of others, or stands over 1.2 Å above one and clearly further from the slab, so an upright one counts. Any other is called flat, and can be tilted, puckered or even three-dimensional. Either may be a saddle. This method missed our own marks against measurements. In r²SCAN+rVV10, dimers' binding on metals had a median error of 47% (0.09 eV; always guessing the measured median gives 34%), too strong in 6 of 14, with the right sign in 10 of 11 changes over 0.1 eV. Lone atoms' binding, nearly all on metals, had a median error of 26% (0.53 eV; always guessing the measured median gives 15%), too strong in 21 of 26, with the right sign in 48 of 62 changes over 0.1 eV. Whether the flat cluster of six is the lower gave the observed wetting in 50 of 59 pairs, and wrongly said 'wets' in 9 and 'does not wet' in 0, while guessing that metals alone are wetted gets 50. No nitride, silica or passivated face was among these. The search can miss a form's lowest cluster, and the slab, its mesh or a sheet's cell can be too small. A search of twice the effort from another seed, on 25 random pairs whose surface mostly stays intact, ended over 0.1 eV lower for 8 of 129 structures and as much higher for 1 (by at most 1.2 eV, or 11% of that one's binding against free atoms). It found 6 forms that the first hadn't, and missed 3. With a denser mesh (and a metal one layer thicker) or a wider sheet, the binding per atom of 12 clusters of four against free atoms moved by at most 0.09 eV (2%). Heaped less flat moved by at most 0.11 eV (10% of its mean size), but for one case whose new search missed the lowest heap, by 2.0 eV."], "members": [{"member": "4 atoms", "note": "Its own record lists doubts.", "r²SCAN+rVV10": 2.58, "RPBE": 2.01, "PBEsol": 2.88}, {"member": "5 atoms", "note": "Its own record lists doubts.", "r²SCAN+rVV10": 0.25, "RPBE": -0.11, "PBEsol": -0.14}, {"member": "6 atoms", "note": "Its own record lists doubts.", "r²SCAN+rVV10": 0.95, "RPBE": 0.57, "PBEsol": 0.69}], "agreement": {"margin": 0.05, "all methods": {"on_each_member's_sign": {"agree": 2, "disagree": 1}, "on_each_pair's_order": {"agree": 3, "disagree": 0}}, "RPBE against r²SCAN+rVV10": {"on_each_member's_sign": {"agree": 2, "disagree": 1}, "on_each_pair's_order": {"agree": 3, "disagree": 0}, "mean_difference": -0.437, "mean_absolute_difference_as_percent_of_the_mean_size": 34.7, "mean_absolute_difference_in_changes_between_members_as_percent_of_their_mean_size": 9.0}, "PBEsol against r²SCAN+rVV10": {"on_each_member's_sign": {"agree": 2, "disagree": 1}, "on_each_pair's_order": {"agree": 3, "disagree": 0}, "mean_difference": -0.117, "mean_absolute_difference_as_percent_of_the_mean_size": 25.1, "mean_absolute_difference_in_changes_between_members_as_percent_of_their_mean_size": 29.6}}}]}